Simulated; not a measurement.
{"formula": "MnFeGe", "space_group": "Pnma", "property": "orbital make-up of the electronic states", "method": {"name": "r²SCAN, with Löwdin's projections of the states", "program": "our DFT code", "known_error": "In our tests on 61 crystals, our DFT code and VASP agreed within 0.05 eV on a centre and 1 point on a share nine times in ten, but another choice of orbitals often changes a share by 10 to 60% of itself, and typically moves a centre by 0.1 eV, or by 0.3 for an early metal's d and 0.7 for a metal's p."}, "notes": ["Our DFT code projects the states on free atoms' orbitals, made orthogonal by Löwdin's method, and our own script averages over energy, so counts and shares are approximate.", "A shell's centre is the mean energy of the middle 80% of its filled states, over all its element's atoms, and its marks are the means around their 10% and 90% points. Its count includes its share of the bonds, so a formally empty shell has one too.", "Energies are from the Fermi level, and states are counted down to −12 eV, or −17 for Ge 4s and Ge 4p. A shell may have gaps between its marks, so its centre is a mean and needn't be a level. Weight in a distant band can pull a mark far out, and the centre too.", "Densities of states are of both spins, and are converged to about 5%, except beside narrow peaks and in dips. Those at the Fermi level are averaged over about 0.1 eV, so beside a steep edge they take in its tail.", "The rest of the states lies in shells that aren't named, such as most elements' outer s, or in no orbital, as between the atoms. Most metals' empty p shells aren't projected on, so their neighbours' counts and shares take in part of that weight.", "The remaining notes are on the crystal's structure and ground state.", "r²SCAN can give a metal moments that are too large, or that the real one lacks, and can choose the wrong order.", "r²SCAN's large moments on Mn made several metals' volumes over 5% too large in our tests."], "structure": {"cell": {"a": 6.561, "b": 3.181, "c": 7.658}, "sites": [["Mn", "4c", 0.057, 0.25, 0.1693], ["Fe", "4c", 0.1222, 0.25, 0.5738], ["Ge", "4c", 0.2449, 0.25, 0.8721]], "relaxed_in": "r²SCAN", "starting_structure": "a guess, made by putting other elements into another crystal's structure, and relaxing or resizing it with learned potentials"}, "values": {"filled_shells": {"Mn 3d": {"electrons_per_atom": 5.7, "centre_eV": -2.79, "lower_mark_eV": -4.7, "upper_mark_eV": -1.2}, "Fe 3d": {"electrons_per_atom": 6.9, "centre_eV": -2.55, "lower_mark_eV": -4.7, "upper_mark_eV": -1.0}, "Ge 4s": {"electrons_per_atom": 1.5, "centre_eV": -9.9, "lower_mark_eV": -11.5, "upper_mark_eV": -5.0}, "Ge 4p": {"electrons_per_atom": 3.3, "centre_eV": -4.28, "lower_mark_eV": -6.7, "upper_mark_eV": -1.6}}, "states_at_the_fermi_level_per_eV_per_atom": 0.31, "mean_states_per_eV_per_atom_in_ranges_from_the_fermi_level": {"−1.5 to 0 eV": 0.66, "−0.3 to 0 eV": 0.33, "0 to 0.3 eV": 0.35, "0 to 1.5 eV": 0.6}, "shares_at_the_fermi_level_percent": {"Fe 3d": 38, "Mn 3d": 33, "Ge 4p": 19, "Ge 4s": 3, "the rest": 8}, "states_at_the_fermi_level_per_eV_per_atom_of_its_element": {"Mn 3d": 0.3, "Fe 3d": 0.35, "Ge 4s": 0.028, "Ge 4p": 0.17}}, "ground_state": {"method": "r²SCAN", "program": "our DFT code", "energy_above_hull_meV_per_atom": 0, "magnetic_order": "ferromagnetic"}, "notes_on_the_results": {"notes": ["Within 1.5 eV of the Fermi level the density of states, per eV and atom and averaged over about 0.1 eV, is highest (1.20) at the lower end of that range. Within 1.5 eV of the Fermi level it is lowest (0.31) at the Fermi level."]}, "run_times": {"this_property": ["Our DFT code, r²SCAN single point with density of states (12 atoms, 330 k-points, 1,890-point k-mesh for the density of states, spin-polarised): 69 s on 16 vCPUs (AMD EPYC)."]}}